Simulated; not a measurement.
{"material": "Fm-3m CsF(100) on F-43m InAs(100)", "family": "junctions of semiconductors and insulators", "design": {"substrate": "InAs", "film": "CsF", "fit": 1}, "method": "One abrupt interface between two stoichiometric slabs in vacuum, at 0 K, with the film strained to the substrate. Indices are on the axes of each space group's standard setting. Each crystal was relaxed beforehand in r²SCAN+rVV10 in VASP. The learned potential PET-MAD ranked its faces and endings, and with D3 chose the arrangement, and but for magnetic metals and some other magnets set the film's thinning and inner displacements and each slab's far face, which DFT holds as they are. r²SCAN+rVV10 in our DFT code (PAW, 480 eV, dipole correction) relaxed up to 6 Å on each side of the interface, and the same atoms of each slab alone, for up to three pairs of endings. The values are those of the pair with the highest work of separation less the cost of its two cuts, which is the potential's less what the bare slabs gain in DFT. Band edges are those of the unstrained bulk crystals in HSE06, plus any spin–orbit shift from r²SCAN in VASP, lined up by the atoms' potentials in each slab's middle, and followed to the interface along any field there.", "check_against_measurements": {"summary": "The valence offsets were compared with published measurements on 103 pairs, whatever face was measured, and the conduction offsets on 40, many of them derived from measured gaps. They were 0.91 and 0.93 eV off (root mean square). Half of the valence offsets were within 0.38 eV, but 19 missed by over 1 eV, and the worst by 3.9 eV. Sorted afterwards, those with a face that is said to be made neutral by a partly filled plane, or with a warning of a field, did no better than predicting no change, and those with a gap of over 6 eV were about 1.2 eV off. The work and the dipole are unchecked. About a fifth of the library was added after this comparison: most of its magnets, ordered alloys and semimetals, every crystal of over 24 atoms, and those with Pr, Nd or a noble gas.", "properties": {"valence offset": {"bar": "missed, with a mean error in a change of 0.92 eV, against a bar of 0.35 and 1.76 for predicting no change", "least_change_taken_as_resolved": "0.95 eV"}, "conduction offset": {"bar": "missed, with a mean error in a change of 0.70 eV, against a bar of 0.35 and 1.42 for predicting no change", "least_change_taken_as_resolved": "0.95 eV"}}}, "known_limit": "Our DFT code often warns that a k-mesh, which is shifted off Γ, lacks the crystal's symmetry. For 107 bulk crystals with that warning, the HSE06 gaps were within 0.1 eV of VASP's. Its effect on the slabs is untested.", "warnings": ["Nothing tests how far the two crystals would react in time, or whether this interface could be grown. Other faces, endings or oxygen contents can give very different values."], "caution": "Some of these results are doubtful; see the notes after them.", "substrate": {"formula": "InAs", "space_group": "F-43m", "lattice_lengths_A": [6.088, 6.088, 6.088], "face": "(100)", "cells_in_the_ending": 2, "outer_planes_before_relaxing": "In, As₂ at 1.5 Å", "on_the_relaxed_bare_face": "each element's outermost atom lies at a depth of 0.0 Å for In and 0.2 Å for As", "hse06_gap_eV": 0.29, "r2scan_rvv10_gap_without_spin_orbit_coupling_eV": 0.12, "spin_orbit_coupling_included": true, "bare_ionisation_energy_eV": 4.78, "bare_electron_affinity_eV": 4.49}, "film": {"formula": "CsF", "space_group": "Fm-3m", "lattice_lengths_A": [5.951, 5.951, 5.951], "face": "(100)", "cells_in_the_ending": 1, "outer_planes_before_relaxing": "CsF, CsF at 3.0 Å", "on_the_relaxed_bare_face": "each element's outermost atom lies at a depth of 0.0 Å for Cs and 0.1 Å for F", "note": "The lattice lengths are the unstrained crystal's, and the bare levels the strained film's.", "hse06_gap_eV": 7.35, "r2scan_rvv10_gap_without_spin_orbit_coupling_eV": 6.09, "spin_orbit_coupling_included": true, "bare_ionisation_energy_eV": 6.92, "bare_electron_affinity_eV": -0.43}, "fit": "2 cells of CsF(100) on 2 of InAs(100), with [010] along [001], in 37.1 Å² and 60 atoms; the film is strained by +2.3% and +2.3% in the plane and −0.7% along its normal", "values": {"valence_offset_eV": -4.2, "conduction_offset_eV": 2.86, "work_of_separation_J_per_m2": 0.52, "shortest_distance_across_A": 2.25, "interface_dipole_eV": -2.06, "alignment": "straddling (type I), with the lower conduction edge in InAs and the higher valence edge in InAs"}, "standard_errors": {}, "definitions": {"valence_offset_eV": "The film's valence edge less the substrate's.", "conduction_offset_eV": "The film's conduction edge less the substrate's.", "work_of_separation_J_per_m2": "The energy to part the interface into two relaxed slabs, with the film still strained.", "shortest_distance_across_A": "The shortest distance between an atom of the substrate and one of the film.", "interface_dipole_eV": "How far joining raises the film's levels against the substrate's, from where a common vacuum level puts them."}, "search": ["the learned potential PET-MAD, with D3's dispersion, relaxed 32 placings of 2 pairs of endings, and has a work of separation of 0.53 J/m² for this one", "InAs(100) is made neutral by a partly filled outer plane, and ends, before relaxing and in 2 cells of its face, in In, As₂ at 1.5 Å", "CsF ends, before relaxing and in one cell of its face, in CsF, CsF at 3.0 Å"], "other_endings": ["in the same DFT with InAs ending in As, In₂ at 1.5 Å, which ranks 0.65 J/m² behind: valence offset −2.36 eV, conduction offset +4.69 eV, dipole −1.37 eV and work of separation 0.22 J/m², with a bare ionisation energy of 5.93 eV for InAs and F–As nearest across (its joined cell's furthest atom, of In, moved 0.62 Å)"], "bonding": "shortest distance across 2.25 Å (F–In, the film's atom first); contacts within 1.17 times their covalent radii and 0.7 Å of both atoms' shortest: F–In 2.7 per nm² at 2.25 Å, Cs–As 10.8 per nm² at 3.83–3.84 Å", "structure": {"cell_A": [[4.305, 4.305, 0.0], [-4.305, 4.305, 0.0], [0.0, 0.0, 56.0]], "symbols": "In As As In In As As In In As As In In As As In In As As In In As As In In As As In In As As In Cs F Cs F Cs F Cs F Cs F Cs F Cs F Cs F Cs F Cs F Cs F Cs F Cs F Cs F", "substrate_atoms": 32, "positions_from_the_learned_potential_A": [[-4.3, 4.3, 6.69], [1.82, 4.31, 6.82], [-1.81, 4.31, 6.82], [2.15, 2.16, 8.42], [-2.15, 2.15, 8.42], [-0.0, 2.15, 9.95], [0.0, 6.46, 9.95], [4.3, 4.3, 11.46], [-0.0, 4.3, 11.46], [2.15, 4.3, 12.98], [-2.15, 4.3, 12.98], [2.15, 2.15, 14.51], [-2.15, 2.15, 14.51], [-0.0, 2.15, 16.03], [0.0, 6.46, 16.03], [-4.3, 4.3, 17.55], [0.0, 4.3, 17.55], [2.15, 4.3, 19.07], [-2.15, 4.3, 19.07], [2.15, 2.15, 20.59], [2.15, 6.46, 20.59], [0.0, 2.15, 22.11], [0.0, 6.46, 22.11], [-4.3, 4.3, 23.64], [0.0, 4.3, 23.64], [2.14, 4.3, 25.15], [-2.15, 4.3, 25.15], [2.15, 2.15, 26.68], [2.15, 6.45, 26.67], [-0.0, 1.82, 28.27], [0.0, 6.79, 28.26], [0.0, 4.3, 28.76], [2.16, 6.4, 49.31], [0.0, 8.55, 49.21], [0.01, 8.56, 46.33], [2.15, 6.4, 46.39], [2.16, 6.4, 43.37], [0.01, 8.55, 43.37], [0.01, 8.55, 40.42], [2.16, 6.4, 40.42], [2.16, 6.4, 37.47], [0.01, 8.55, 37.47], [0.0, 8.56, 34.57], [2.14, 6.42, 34.43], [2.16, 6.44, 31.44], [0.0, 0.01, 31.83], [-2.15, 6.4, 49.31], [0.0, 4.24, 49.21], [0.01, 4.26, 46.33], [-2.15, 6.4, 46.39], [-2.15, 6.4, 43.37], [0.01, 4.25, 43.37], [0.01, 4.25, 40.42], [-2.15, 6.4, 40.42], [-2.15, 6.4, 37.47], [0.01, 4.25, 37.47], [-0.0, 4.25, 34.47], [-2.15, 6.42, 34.43], [-2.15, 6.44, 31.44], [0.0, 4.3, 30.97]], "relaxed_positions_A": [[-4.3, 4.3, 6.69], [1.82, 4.31, 6.82], [-1.81, 4.31, 6.82], [2.15, 2.16, 8.42], [-2.15, 2.15, 8.42], [-0.0, 2.15, 9.95], [0.0, 6.46, 9.95], [4.3, 4.3, 11.46], [0.0, 4.3, 11.46], [2.15, 4.3, 12.98], [-2.15, 4.3, 12.98], [2.15, 2.15, 14.51], [-2.15, 2.15, 14.51], [0.0, 2.15, 16.03], [0.0, 6.46, 16.03], [-4.3, 4.3, 17.55], [0.0, 4.3, 17.55], [2.15, 4.3, 19.07], [-2.15, 4.3, 19.07], [2.15, 2.15, 20.59], [2.15, 6.46, 20.59], [0.0, 2.15, 22.11], [0.0, 6.46, 22.11], [-4.3, 4.3, 23.64], [0.0, 4.3, 23.64], [2.14, 4.3, 25.15], [-2.14, 4.3, 25.15], [2.15, 2.15, 26.68], [2.15, 6.46, 26.68], [-0.0, 1.82, 28.28], [0.0, 6.78, 28.29], [-0.0, 4.3, 28.77], [2.15, 6.41, 49.27], [-0.0, 8.56, 49.18], [0.01, 8.57, 46.3], [2.15, 6.41, 46.35], [2.16, 6.41, 43.34], [0.0, 8.56, 43.34], [0.0, 8.56, 40.38], [2.16, 6.41, 40.38], [2.16, 6.41, 37.43], [0.0, 8.56, 37.43], [-0.0, 8.57, 34.54], [2.15, 6.42, 34.46], [2.16, 6.44, 31.44], [0.0, 0.0, 31.82], [-2.15, 6.41, 49.27], [-0.0, 4.25, 49.18], [0.01, 4.26, 46.3], [-2.16, 6.41, 46.35], [-2.15, 6.41, 43.34], [0.0, 4.26, 43.34], [0.0, 4.26, 40.38], [-2.15, 6.41, 40.38], [-2.15, 6.41, 37.43], [0.0, 4.26, 37.43], [-0.0, 4.26, 34.44], [-2.15, 6.42, 34.46], [-2.15, 6.44, 31.44], [0.0, 4.3, 31.01]], "largest_force_eV_per_A": 0.065}, "notes_on_the_results": {"warnings": ["InAs's bare levels, and so the dipole, are those of its partly filled plane, and may be far from a real surface's. So may the line-up, where the crystals hardly bond.", "r²SCAN all but closes InAs's gap, so its edges are less sure.", "Alone, the slab of InAs has rearranged, moving an atom of In by 1.2 Å, much as in the joined cell. Its bare levels are that slab's, and the work is measured against it."]}, "run_times": ["structure search with the learned potential PET-MAD and D3 (60 atoms): 112 s on 16 vCPUs (AMD EPYC).", "r²SCAN+rVV10 potentials and edges of a bulk crystal in our DFT code, 2 runs (2 atoms): 4 to 6 s each on 16 vCPUs (AMD EPYC).", "HSE06 band edges of a bulk crystal in our DFT code, 2 runs (2 atoms): 6 s each on 16 vCPUs (AMD EPYC).", "r²SCAN+rVV10 relaxation of a slab in our DFT code, 5 runs (28 to 60 atoms): 24 to 400 s each on 16 vCPUs (AMD EPYC).", "r²SCAN+rVV10 single point of a slab in our DFT code, 5 runs (28 to 60 atoms): 29 to 61 s each on 16 vCPUs (AMD EPYC, Intel Xeon)."]}